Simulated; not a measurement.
{"property": "nucleation of a metal on a surface: a small cluster, flat against heaped", "metal": "Re", "atoms": 5, "substrate": "Rh(111)", "series": ["Re clusters on Rh(111), by the number of atoms", "Clusters of 5 atoms on Rh(111), by the metal", "Clusters of 5 Re atoms, by the substrate"], "slab": "The slab was cut from the bulk crystal, and its lowest 32 atoms are held. Its cell has 64 atoms.", "method": "Plane-wave PAW DFT, with a dipole correction, a 3×3 k-mesh and 0.15 eV of Gaussian smearing, from which the energies are extrapolated to none. PBEsol (cutoff 420 eV) chose the structures. r²SCAN+rVV10 (450 eV) and RPBE (420 eV) relaxed those again wherever they give a value, with no wider search. Each of these has its own lattice constant. In the DFT code each final energy had a search for lower electronic states with collinear spins, which doesn't try every magnetic order. There is no spin–orbit, zero-point or thermal term, and no vibrations were calculated. The free atom is in each method's lowest state, which needn't be the real atom's.", "search": "The learned potentials PET-MAD-S v1.6.0 and PET-OMat-S v1.0.0 (with D3) relaxed 200 random, grown and altered starts, and any that split or came within 4.3 Å of its periodic image was dropped. PBEsol at 420 eV on a 2×2 k-mesh shifted off Γ began to relax 20 of their low structures, and went on with 4, of which 2 had the full settings. A potential also chose some of the relaxations' steps, but every structure here ends on DFT's own forces (at most 0.06 eV/Å, or 0.08 in the other relaxed methods).", "definitions": "A cluster is heaped if an atom sits on top of others, or stands over 1.2 Å above one and clearly further from the slab, so an upright one counts. Any other is called flat, and can be tilted, puckered or even three-dimensional. Either may be a saddle. One under which a bond of the slab has parted counts apart, as reacted. Reactions, alloying and defects weren't searched for. But for their difference, the energies are of the lower of flat and heaped, and a positive binding is a gain.", "known_errors": "This method missed our own marks against measurements. In r²SCAN+rVV10, dimers' binding on metals had a median error of 47% (0.09 eV; always guessing the measured median gives 34%), too strong in 6 of 14, with the right sign in 10 of 11 changes over 0.1 eV. Lone atoms' binding, nearly all on metals, had a median error of 26% (0.53 eV; always guessing the measured median gives 15%), too strong in 21 of 26, with the right sign in 48 of 62 changes over 0.1 eV. Whether the flat cluster of six is the lower gave the observed wetting in 50 of 59 pairs, and wrongly said 'wets' in 9 and 'does not wet' in 0, while guessing that metals alone are wetted gets 50. No nitride, silica or passivated face was among these. A search of twice the effort from another seed, on 25 random pairs of this sort, ended over 0.1 eV lower for 8 of 129 structures and as much higher for 1 (by at most 1.2 eV, or 11% of that one's binding against free atoms). It found 6 forms that the first hadn't, and missed 3. With a denser mesh (and a metal one layer thicker) or a wider sheet, the binding per atom of 12 clusters of four against free atoms moved by at most 0.09 eV (2%). Heaped less flat moved by at most 0.11 eV (10% of its mean size), but for one case whose new search missed the lowest heap, by 2.0 eV.", "doubts": ["Some of these results are doubtful; see the notes after them."], "energies_eV": {"heaped less flat, for the whole cluster (positive if flat is lower)": {"PBEsol": 0.32, "r²SCAN+rVV10": 0.29, "RPBE": 0.06}, "binding per atom, against lone adatoms": {"PBEsol": 1.16, "r²SCAN+rVV10": 1.18, "RPBE": 1.02}, "binding of the last atom, against a lone adatom": {"PBEsol": 1.71, "r²SCAN+rVV10": 1.71, "RPBE": 1.5}, "energy per atom over the bulk metal": {"PBEsol": 1.54, "r²SCAN+rVV10": 1.58, "RPBE": 1.43}, "binding per atom, against free atoms": {"PBEsol": 7.25, "r²SCAN+rVV10": 6.38, "RPBE": 5.62}, "binding against two clusters, of 3 and 2 atoms": {"PBEsol": 2.27, "r²SCAN+rVV10": 2.31, "RPBE": 1.98}}, "agreement_on_the_sign": {"heaped less flat, for the whole cluster (positive if flat is lower)": "all 3 methods agree", "binding per atom, against lone adatoms": "all 3 methods agree"}, "structures_in_PBEsol": {"surface_cell_ang": [[10.69, 0.0], [5.35, 9.26]], "flat": {"shape": "planar", "raised_atoms": 0, "distances_between_neighbours_ang": [2.43, 2.43, 2.5, 2.5, 2.54, 2.55, 2.55], "each_atom's_nearest_in_the_slab_ang": ["Rh 2.52, Rh 2.52, Rh 2.57", "Rh 2.53, Rh 2.54, Rh 2.54", "Rh 2.52, Rh 2.52, Rh 2.57", "Rh 2.46, Rh 2.50, Rh 2.64", "Rh 2.46, Rh 2.50, Rh 2.64"], "heights_over_the_clean_slab's_highest_atom_but_H_ang": [2.03, 2.01, 2.03, 2.05, 2.05], "largest_move_of_a_slab_atom_but_H_ang": 0.14, "bader_charge_e": 1.11, "atoms'_Hirshfeld_moments_muB": [0.0, 0.0, 0.0, 0.0, 0.0], "moment_of_the_cell_muB": 0.0, "work_function_eV": 4.45, "binding_within_the_cluster_lifted_off_and_frozen_eV": 17.71, "binding_of_that_frozen_cluster_to_the_slab_eV": 18.52, "distance_to_its_periodic_image_ang": 5.7, "atoms_from_its_middle_ang": ["Re 1.75 -0.46 -0.01", "Re -0.81 -0.47 -0.02", "Re 0.48 1.74 -0.01", "Re -1.96 1.76 0.02", "Re 0.54 -2.57 0.02"], "nearest_slab_atoms_ang": ["Rh -0.86 2.66 -1.99", "Rh 1.87 -2.08 -1.99", "Rh -2.27 0.27 -1.96", "Rh -0.90 -2.10 -1.96", "Rh 0.49 0.28 -2.06", "Rh 3.22 0.30 -1.91", "Rh 1.87 2.64 -1.91", "Rh -3.54 2.61 -1.91", "Rh 0.49 -4.38 -1.91"]}, "heaped": {"shape": "three-dimensional", "raised_atoms": 1, "distances_between_neighbours_ang": [2.45, 2.45, 2.46, 2.46, 2.47, 2.47, 2.5, 2.5], "each_atom's_nearest_in_the_slab_ang": ["Rh 2.46, Rh 2.61, Rh 2.61", "Rh 2.46, Rh 2.63, Rh 2.64", "Rh 2.46, Rh 2.63, Rh 2.64", "Rh 2.46, Rh 2.61, Rh 2.61", "Rh 4.07"], "heights_over_the_clean_slab's_highest_atom_but_H_ang": [2.03, 2.09, 2.09, 2.03, 3.79], "largest_move_of_a_slab_atom_but_H_ang": 0.17, "bader_charge_e": 1.1, "atoms'_Hirshfeld_moments_muB": [0.0, 0.0, 0.0, 0.0, 0.0], "moment_of_the_cell_muB": 0.0, "work_function_eV": 4.25, "binding_within_the_cluster_lifted_off_and_frozen_eV": 20.27, "binding_of_that_frozen_cluster_to_the_slab_eV": 15.65, "distance_to_its_periodic_image_ang": 7.3, "atoms_from_its_middle_ang": ["Re 0.46 -1.68 -0.38", "Re -1.70 -0.43 -0.32", "Re -0.48 1.69 -0.32", "Re 1.69 0.44 -0.38", "Re 0.03 -0.02 1.38"], "nearest_slab_atoms_ang": ["Rh -0.72 -1.12 -2.46", "Rh 0.61 1.19 -2.46", "Rh 2.04 -1.18 -2.39", "Rh 0.64 -3.48 -2.26", "Rh 3.33 1.18 -2.26", "Rh -2.09 1.21 -2.34", "Rh -3.38 -1.13 -2.24", "Rh -0.71 3.49 -2.24"]}}, "lone_adatom": {"binding_against_the_free_atom_eV": {"PBEsol": 6.09, "r²SCAN+rVV10": 5.2, "RPBE": 4.6}, "in_PBEsol": {"each_atom's_nearest_in_the_slab_ang": ["Rh 2.28, Rh 2.28, Rh 2.28"], "heights_over_the_clean_slab's_highest_atom_but_H_ang": [1.62], "largest_move_of_a_slab_atom_but_H_ang": 0.19, "bader_charge_e": 0.41, "atoms'_Hirshfeld_moments_muB": [0.0], "moment_of_the_cell_muB": 0.0, "work_function_eV": 4.69}}, "free_atom's_unpaired_electrons": {"PBEsol": 5.0, "r²SCAN+rVV10": 5.0, "RPBE": 5.0}, "bulk_metal_cohesive_energy_eV": {"PBEsol": 8.79, "r²SCAN+rVV10": 7.96, "RPBE": 7.04}, "clean_slab_in_PBEsol": {"work_function_eV": 5.29}, "other_runs": "Those of the lone adatom, the clean slab and the other references are in this pair's record of two atoms, and each smaller cluster's in its own.", "notes_on_the_results": {"doubts": ["The clean slab is magnetic in r²SCAN+rVV10, which may be an artefact, and the energies there include whatever of that magnetism the metal quenches."]}, "run_times": ["search for a cluster's structures on the learned potential PET-MAD-S v1.6.0 (69 atoms): 548 s on 8 vCPUs (AMD EPYC).", "search for a cluster's structures on the learned potential PET-OMat-S v1.0.0 (69 atoms): 323 s on 8 vCPUs (AMD EPYC).", "PBEsol points of a first look at a cluster (first steps chosen on PET-MAD-S v1.6.0, corrected to them), in the DFT code, 10 runs (69 atoms): 20 to 32 s each on one H100.", "PBEsol points of a first look at a cluster (first steps chosen on PET-OMat-S v1.0.0, corrected to them), in the DFT code, 10 runs (69 atoms): 18 to 40 s each on one H100.", "PBEsol points that relax a cluster (first steps chosen on PET-OMat-S v1.0.0, corrected to them), in the DFT code, 3 runs (69 atoms): 14 to 21 s each on one H100.", "PBEsol points that relax a cluster (first steps chosen on PET-MAD-S v1.6.0, corrected to them), in the DFT code (69 atoms): 21 s on one H100.", "PBEsol points that relax a cluster, with the search for lower states (first steps chosen on PET-OMat-S v1.0.0, corrected to them), in the DFT code, 2 runs (69 atoms): 31 to 36 s each on one H100.", "r²SCAN+rVV10 points that relax a cluster, with the search for lower states (first steps chosen on PET-OMat-S v1.0.0, corrected to them), in the DFT code, 2 runs (69 atoms): 36 to 44 s each on one H100.", "RPBE points that relax a cluster, with the search for lower states (first steps chosen on PET-OMat-S v1.0.0, corrected to them), in the DFT code, 2 runs (69 atoms): 31 to 48 s each on one H100.", "PBEsol single points of a cluster lifted off its slab, with the search for lower states, in the DFT code, 2 runs (5 atoms): 14 to 16 s each on one H100."]}